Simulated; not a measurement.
{"material": "Fd-3m La₂Hf₂O₇(110) on F-43m InAs(110)", "family": "junctions of semiconductors and insulators", "design": {"substrate": "InAs", "film": "La2Hf2O7", "fit": 1}, "method": "One abrupt interface between two stoichiometric slabs in vacuum, at 0 K, with the film strained to the substrate. Indices are on the axes of each space group's standard setting. Each crystal was relaxed beforehand in r²SCAN+rVV10 in VASP. The learned potential PET-MAD ranked its faces and endings, and with D3 chose the arrangement, and but for magnetic metals and some other magnets set the film's thinning and inner displacements and each slab's far face, which DFT holds as they are. r²SCAN+rVV10 in our DFT code (PAW, 480 eV, dipole correction) relaxed up to 6 Å on each side of the interface, and the same atoms of each slab alone, for up to three pairs of endings. The values are those of the pair with the highest work of separation less the cost of its two cuts, which is the potential's less what the bare slabs gain in DFT. Band edges are those of the unstrained bulk crystals in HSE06, plus any spin–orbit shift from r²SCAN in VASP, lined up by the atoms' potentials in each slab's middle, and followed to the interface along any field there.", "check_against_measurements": {"summary": "The valence offsets were compared with published measurements on 103 pairs, whatever face was measured, and the conduction offsets on 40, many of them derived from measured gaps. They were 0.91 and 0.93 eV off (root mean square). Half of the valence offsets were within 0.38 eV, but 19 missed by over 1 eV, and the worst by 3.9 eV. Sorted afterwards, those with a face that is said to be made neutral by a partly filled plane, or with a warning of a field, did no better than predicting no change, and those with a gap of over 6 eV were about 1.2 eV off. The work and the dipole are unchecked. About a fifth of the library was added after this comparison: most of its magnets, ordered alloys and semimetals, every crystal of over 24 atoms, and those with Pr, Nd or a noble gas.", "properties": {"valence offset": {"bar": "missed, with a mean error in a change of 0.92 eV, against a bar of 0.35 and 1.76 for predicting no change", "least_change_taken_as_resolved": "0.95 eV"}, "conduction offset": {"bar": "missed, with a mean error in a change of 0.70 eV, against a bar of 0.35 and 1.42 for predicting no change", "least_change_taken_as_resolved": "0.95 eV"}}}, "known_limit": "An outer plane is only partly filled on La₂Hf₂O₇(110) (which keeps O₂ of a plane of O₄). Such a face's bare levels may be far from a real surface's, and so may the line-up where the crystals hardly bond. The comparison with measurements didn't count these among its partly filled polar planes. Our DFT code often warns that a k-mesh, which is shifted off Γ, lacks the crystal's symmetry. For 107 bulk crystals with that warning, the HSE06 gaps were within 0.1 eV of VASP's. Its effect on the slabs is untested.", "warnings": ["Nothing tests whether the two crystals would react, or whether this interface could be grown. Other faces, endings or oxygen contents can give very different values."], "caution": "Some of these results are doubtful; see the notes after them.", "substrate": {"formula": "InAs", "space_group": "F-43m", "lattice_lengths_A": [6.088, 6.088, 6.088], "face": "(110)", "cells_in_the_ending": 1, "outer_planes_before_relaxing": "InAs, InAs at 2.2 Å", "hse06_gap_eV": 0.29, "r2scan_rvv10_gap_without_spin_orbit_coupling_eV": 0.12, "spin_orbit_coupling_included": true, "bare_ionisation_energy_eV": 5.13, "bare_electron_affinity_eV": 4.84}, "film": {"formula": "La2Hf2O7", "space_group": "Fd-3m", "lattice_lengths_A": [10.736, 10.736, 10.736], "face": "(110)", "cells_in_the_ending": 1, "outer_planes_before_relaxing": "O₂, LaHf at 0.3 Å, O₂ at 0.7 Å, La₂Hf₂O₆ at 2.2 Å", "note": "The lattice lengths are the unstrained crystal's, and the bare levels the strained film's.", "hse06_gap_eV": 5.9, "r2scan_rvv10_gap_without_spin_orbit_coupling_eV": 4.76, "spin_orbit_coupling_included": true, "bare_ionisation_energy_eV": 6.61, "bare_electron_affinity_eV": 0.7}, "fit": "1 cell of La₂Hf₂O₇(110) on 3 of InAs(110), with [1-10] along [1-1-2], in 78.6 Å² and 176 atoms; the film is strained by −1.8% and −1.8% in the plane and +1.5% along its normal", "values": {"valence_offset_eV": -2.37, "conduction_offset_eV": 3.24, "work_of_separation_J_per_m2": 0.51, "shortest_distance_across_A": 2.12, "interface_dipole_eV": -0.89, "alignment": "straddling (type I), with the lower conduction edge in InAs and the higher valence edge in InAs"}, "standard_errors": {}, "definitions": {"valence_offset_eV": "The film's valence edge less the substrate's.", "conduction_offset_eV": "The film's conduction edge less the substrate's.", "work_of_separation_J_per_m2": "The energy to part the interface into two relaxed slabs, with the film still strained.", "shortest_distance_across_A": "The shortest distance between an atom of the substrate and one of the film.", "interface_dipole_eV": "How far joining raises the film's levels against the substrate's, from where a common vacuum level puts them."}, "search": ["the learned potential PET-MAD, with D3's dispersion, relaxed 32 placings, and has a work of separation of 0.52 J/m² for this one", "InAs ends, before relaxing and in one cell of its face, in InAs, InAs at 2.2 Å", "La₂Hf₂O₇ ends, before relaxing and in one cell of its face, in O₂, LaHf at 0.3 Å, O₂ at 0.7 Å, La₂Hf₂O₆ at 2.2 Å"], "other_endings": [], "bonding": "shortest distance across 2.12 Å (O–In, the film's atom first); contacts within 1.17 times their covalent radii and 0.7 Å of both atoms' shortest: O–In 2.5 per nm² at 2.12–2.25 Å, Hf–As 1.3 per nm² at 2.99 Å, La–As 3.8 per nm² at 3.26–3.53 Å", "structure": {"cell_A": [[4.305, 6.088, 0.0], [-8.609, 6.088, 0.0], [0.0, 0.0, 57.6]], "symbols": "In As In As In As In As In As In As In As In As In As In As In As In As In As In As In As In As In As In As In As In As In As In As In As In As In As In As In As In As In As In As In As In As In As O O La Hf O O La La Hf Hf O O O O O O O O O O La La Hf Hf O O O O La La Hf Hf O O O O O O O O O O La La Hf Hf O O O O La La Hf Hf O O O O O O O O O O La La Hf Hf O O O O La La Hf Hf O O O O O O O O O O La La Hf Hf O O O O La La Hf Hf O O O O O O O O La Hf O O", "substrate_atoms": 66, "positions_from_the_learned_potential_A": [[-4.3, 6.52, 7.97], [-2.15, 7.81, 7.23], [-2.14, 9.12, 9.55], [-4.3, 10.64, 9.67], [-4.3, 6.11, 11.82], [-2.15, 7.64, 11.76], [-2.15, 9.13, 13.94], [-4.3, 10.65, 13.94], [-4.3, 6.09, 16.09], [-2.15, 7.61, 16.09], [-2.15, 9.13, 18.24], [-4.3, 4.57, 18.24], [-4.3, 6.09, 20.39], [-2.15, 7.61, 20.39], [-2.15, 9.13, 22.55], [-4.3, 10.65, 22.55], [-4.35, 6.13, 24.64], [-2.15, 7.59, 24.73], [-2.19, 9.06, 26.92], [-4.3, 10.57, 26.73], [-4.23, 6.4, 28.4], [-2.35, 7.92, 29.33], [0.0, 0.43, 7.97], [-6.45, 7.81, 7.23], [-6.45, 9.12, 9.55], [0.01, 4.55, 9.67], [0.0, 0.02, 11.82], [-6.45, 7.64, 11.76], [-6.46, 9.13, 13.94], [0.0, 4.57, 13.94], [-4.3, 12.18, 16.09], [-6.46, 7.61, 16.09], [2.15, 3.04, 18.24], [-4.3, 10.65, 18.24], [0.0, 0.0, 20.39], [-6.46, 7.61, 20.39], [2.15, 3.04, 22.55], [0.0, 4.57, 22.55], [-8.58, 6.11, 24.65], [-6.48, 7.69, 24.76], [2.11, 3.07, 26.99], [-0.03, 4.64, 27.04], [-8.46, 6.2, 28.62], [-6.36, 7.62, 29.13], [0.0, 6.52, 7.97], [-2.15, 1.72, 7.23], [-2.14, 3.03, 9.55], [-4.3, 4.55, 9.67], [0.0, 6.11, 11.82], [-2.15, 1.55, 11.76], [-2.15, 3.04, 13.94], [-4.3, 4.57, 13.94], [-0.0, 6.09, 16.09], [2.15, 7.61, 16.09], [-2.15, 3.04, 18.24], [-0.0, 4.57, 18.24], [0.0, 6.09, 20.39], [2.15, 7.61, 20.39], [-2.15, 3.04, 22.55], [-4.3, 4.57, 22.55], [-0.0, 6.05, 24.75], [2.15, 7.57, 24.62], [-2.11, 3.07, 26.68], [-4.32, 4.47, 26.72], [-0.16, 6.6, 28.91], [-2.08, 1.64, 28.81], [2.28, 4.01, 50.36], [-0.08, 0.66, 50.37], [-0.12, 3.2, 50.16], [2.34, 6.02, 49.99], [-2.36, 1.99, 49.76], [0.27, 5.71, 49.76], [-7.44, 6.14, 48.38], [-5.33, 9.12, 48.37], [-3.18, 2.96, 48.18], [-0.91, 6.16, 48.18], [0.87, 2.49, 48.31], [-3.28, 9.99, 48.23], [-0.68, 8.16, 48.31], [-1.83, 4.41, 48.66], [2.89, 5.64, 48.17], [-5.13, 6.74, 48.24], [-2.26, 2.08, 46.68], [-4.09, 4.1, 46.7], [-2.3, 6.64, 46.71], [0.22, 5.59, 46.68], [-2.15, 9.2, 46.43], [0.16, 2.99, 46.22], [2.23, 6.1, 46.26], [-4.31, 6.16, 46.43], [2.36, 4.11, 45.95], [-4.47, 8.14, 45.95], [-6.23, 5.65, 45.95], [-0.16, 0.55, 45.95], [-1.04, 6.13, 44.4], [-3.19, 3.08, 44.4], [-5.34, 9.17, 44.4], [-7.49, 6.13, 44.4], [-1.06, 8.42, 44.4], [-1.02, 3.83, 44.4], [-7.13, 8.15, 44.4], [-3.55, 10.19, 44.4], [-3.58, 5.64, 44.4], [1.5, 6.61, 44.4], [-4.46, 8.15, 42.82], [2.39, 4.11, 42.82], [-0.14, 0.53, 42.82], [-6.24, 5.64, 42.81], [0.04, 3.08, 42.47], [-2.11, 9.17, 42.47], [-4.27, 6.13, 42.47], [2.19, 6.13, 42.47], [-4.07, 4.1, 42.13], [-2.31, 2.06, 42.13], [0.22, 5.64, 42.13], [-2.29, 6.62, 42.13], [-7.5, 6.13, 40.55], [-5.34, 9.17, 40.55], [-3.19, 3.08, 40.55], [-1.04, 6.13, 40.55], [1.09, 2.34, 40.55], [-3.17, 9.92, 40.55], [-0.67, 8.15, 40.55], [-1.4, 4.1, 40.55], [2.87, 5.64, 40.55], [-4.95, 6.61, 40.55], [-2.31, 2.06, 38.96], [-4.07, 4.11, 38.97], [-2.29, 6.62, 38.97], [0.22, 5.64, 38.96], [-2.11, 9.17, 38.62], [0.04, 3.08, 38.62], [2.19, 6.13, 38.62], [-4.27, 6.13, 38.62], [2.38, 4.1, 38.28], [-4.46, 8.15, 38.28], [-6.24, 5.64, 38.28], [-0.14, 0.53, 38.28], [-1.1, 6.15, 36.72], [-3.21, 3.15, 36.69], [-5.31, 9.15, 36.71], [-7.48, 6.09, 36.71], [-1.08, 8.44, 36.67], [-0.97, 3.84, 36.67], [-7.12, 8.12, 36.71], [-3.54, 10.18, 36.72], [-3.57, 5.7, 36.68], [1.45, 6.65, 36.69], [-4.49, 8.14, 35.15], [2.27, 4.23, 35.4], [-0.13, 0.53, 35.1], [-6.25, 5.62, 35.12], [0.28, 3.0, 34.84], [-2.2, 9.2, 34.65], [-4.34, 6.19, 34.63], [2.22, 6.13, 34.83], [-4.08, 4.12, 34.47], [-2.22, 2.18, 34.58], [0.23, 5.62, 34.25], [-2.33, 6.68, 34.3], [-7.49, 6.06, 32.82], [-5.25, 8.94, 32.14], [-3.12, 3.03, 33.03], [-0.98, 6.26, 32.85], [0.99, 2.42, 32.69], [-3.31, 9.88, 32.83], [-0.59, 8.22, 32.75], [-1.91, 4.51, 32.32], [2.82, 5.41, 32.97], [-5.14, 6.64, 32.81], [-1.98, 1.85, 31.87], [0.11, 5.87, 31.06], [-0.19, 3.32, 30.89], [2.28, 6.0, 31.17], [2.0, 4.08, 30.66], [-4.36, 12.03, 30.72]], "relaxed_positions_A": [[-4.3, 6.52, 7.97], [-2.15, 7.81, 7.23], [-2.14, 9.12, 9.55], [-4.3, 10.64, 9.67], [-4.3, 6.11, 11.82], [-2.15, 7.64, 11.76], [-2.15, 9.13, 13.94], [-4.3, 10.65, 13.94], [-4.3, 6.09, 16.09], [-2.15, 7.61, 16.09], [-2.15, 9.13, 18.24], [-4.3, 4.57, 18.24], [-4.3, 6.09, 20.39], [-2.15, 7.61, 20.39], [-2.15, 9.13, 22.55], [-4.3, 10.65, 22.55], [-4.34, 6.14, 24.65], [-2.13, 7.59, 24.72], [-2.18, 9.07, 26.92], [-4.3, 10.58, 26.73], [-4.19, 6.37, 28.45], [-2.31, 7.94, 29.32], [0.0, 0.43, 7.97], [-6.45, 7.81, 7.23], [-6.45, 9.12, 9.55], [0.01, 4.55, 9.67], [0.0, 0.02, 11.82], [-6.45, 7.64, 11.76], [-6.46, 9.13, 13.94], [0.0, 4.57, 13.94], [-4.3, 12.18, 16.09], [-6.46, 7.61, 16.09], [2.15, 3.04, 18.24], [-4.3, 10.65, 18.24], [0.0, 0.0, 20.39], [-6.46, 7.61, 20.39], [2.15, 3.04, 22.55], [0.0, 4.57, 22.55], [-8.57, 6.1, 24.66], [-6.48, 7.69, 24.76], [2.13, 3.07, 27.01], [0.01, 4.67, 27.04], [-8.47, 6.23, 28.64], [-6.34, 7.62, 29.13], [0.0, 6.52, 7.97], [-2.15, 1.72, 7.23], [-2.14, 3.03, 9.55], [-4.3, 4.55, 9.67], [0.0, 6.11, 11.82], [-2.15, 1.55, 11.76], [-2.15, 3.04, 13.94], [-4.3, 4.57, 13.94], [0.0, 6.09, 16.09], [2.15, 7.61, 16.09], [-2.15, 3.04, 18.24], [0.0, 4.57, 18.24], [0.0, 6.09, 20.39], [2.15, 7.61, 20.39], [-2.15, 3.04, 22.55], [-4.3, 4.57, 22.55], [0.01, 6.04, 24.75], [2.17, 7.56, 24.61], [-2.07, 3.08, 26.66], [-4.3, 4.47, 26.72], [-0.12, 6.61, 28.96], [-2.06, 1.68, 28.8], [2.27, 4.0, 50.39], [-0.09, 0.66, 50.4], [-0.12, 3.2, 50.2], [2.34, 6.02, 50.03], [-2.36, 1.99, 49.8], [0.27, 5.71, 49.8], [-7.44, 6.13, 48.42], [-5.34, 9.12, 48.4], [-3.18, 2.96, 48.22], [-0.92, 6.16, 48.22], [0.87, 2.49, 48.34], [-3.28, 9.99, 48.27], [-0.68, 8.16, 48.35], [-1.83, 4.4, 48.69], [2.89, 5.63, 48.2], [-5.14, 6.74, 48.27], [-2.26, 2.07, 46.71], [-4.09, 4.1, 46.74], [-2.3, 6.63, 46.74], [0.22, 5.58, 46.71], [-2.15, 9.19, 46.47], [0.16, 2.99, 46.25], [2.23, 6.1, 46.3], [-4.31, 6.15, 46.46], [2.36, 4.11, 45.98], [-4.47, 8.14, 45.98], [-6.24, 5.64, 45.98], [-0.16, 0.55, 45.98], [-1.04, 6.12, 44.43], [-3.2, 3.08, 44.43], [-5.35, 9.17, 44.43], [-7.5, 6.12, 44.43], [-1.06, 8.42, 44.43], [-1.02, 3.83, 44.43], [-7.14, 8.15, 44.43], [-3.56, 10.19, 44.44], [-3.59, 5.64, 44.43], [1.5, 6.61, 44.43], [-4.46, 8.15, 42.85], [2.38, 4.1, 42.85], [-0.15, 0.53, 42.85], [-6.24, 5.63, 42.85], [0.03, 3.08, 42.51], [-2.12, 9.17, 42.51], [-4.27, 6.12, 42.51], [2.19, 6.13, 42.51], [-4.08, 4.1, 42.17], [-2.31, 2.06, 42.17], [0.21, 5.64, 42.16], [-2.3, 6.61, 42.17], [-7.5, 6.12, 40.58], [-5.35, 9.17, 40.58], [-3.19, 3.08, 40.58], [-1.04, 6.12, 40.58], [1.09, 2.33, 40.58], [-3.17, 9.91, 40.58], [-0.68, 8.15, 40.58], [-1.4, 4.1, 40.58], [2.87, 5.64, 40.58], [-4.96, 6.61, 40.58], [-2.31, 2.06, 39.0], [-4.07, 4.1, 39.0], [-2.3, 6.61, 39.0], [0.21, 5.63, 39.0], [-2.12, 9.17, 38.66], [0.03, 3.08, 38.65], [2.19, 6.12, 38.65], [-4.27, 6.13, 38.66], [2.38, 4.1, 38.31], [-4.46, 8.15, 38.32], [-6.24, 5.64, 38.31], [-0.14, 0.52, 38.31], [-1.1, 6.15, 36.77], [-3.22, 3.15, 36.73], [-5.31, 9.15, 36.74], [-7.48, 6.09, 36.74], [-1.09, 8.43, 36.69], [-0.98, 3.84, 36.69], [-7.11, 8.11, 36.73], [-3.54, 10.17, 36.74], [-3.59, 5.69, 36.71], [1.44, 6.64, 36.72], [-4.5, 8.14, 35.16], [2.28, 4.23, 35.42], [-0.14, 0.52, 35.13], [-6.26, 5.62, 35.15], [0.27, 3.0, 34.88], [-2.21, 9.19, 34.69], [-4.35, 6.18, 34.67], [2.21, 6.13, 34.87], [-4.09, 4.12, 34.5], [-2.23, 2.18, 34.59], [0.23, 5.61, 34.26], [-2.33, 6.68, 34.33], [-7.5, 6.06, 32.87], [-5.25, 8.94, 32.21], [-3.13, 3.03, 33.05], [-1.0, 6.25, 32.89], [0.97, 2.42, 32.72], [-3.31, 9.88, 32.85], [-0.59, 8.21, 32.77], [-1.92, 4.51, 32.34], [2.82, 5.42, 32.99], [-5.14, 6.64, 32.83], [-2.0, 1.85, 31.87], [0.11, 5.88, 31.08], [-0.2, 3.31, 30.92], [2.28, 5.99, 31.2], [2.01, 4.07, 30.68], [-4.37, 12.05, 30.73]], "largest_force_eV_per_A": 0.054}, "notes_on_the_results": {"warnings": ["r²SCAN all but closes InAs's gap, so its edges are less sure."]}, "run_times": ["structure search with the learned potential PET-MAD and D3 (176 atoms): 468 s on 16 vCPUs (AMD EPYC).", "r²SCAN+rVV10 potentials and edges of a bulk crystal in our DFT code, 2 runs (2 to 22 atoms): 4 to 9 s each on 16 vCPUs (AMD EPYC).", "HSE06 band edges of a bulk crystal in our DFT code (2 atoms): 6 s on 16 vCPUs (AMD EPYC).", "HSE06 band edges of a bulk crystal in our DFT code (22 atoms): 20 s on 60 vCPUs (AMD EPYC).", "r²SCAN+rVV10 relaxation of a slab in our DFT code, 3 runs (66 to 176 atoms): 78 to 858 s each on 16 vCPUs (AMD EPYC, Intel Xeon).", "r²SCAN+rVV10 single point of a slab in our DFT code, 3 runs (66 to 176 atoms): 49 to 810 s each on 16 vCPUs (AMD EPYC)."]}